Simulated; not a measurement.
{"material": "Fm-3m Xe(100) on Fm-3m ScN(100)", "family": "junctions of semiconductors and insulators", "design": {"substrate": "ScN", "film": "Xe", "fit": 1}, "method": "One abrupt interface between two stoichiometric slabs in vacuum, at 0 K, with the film strained to the substrate. Indices are on the axes of each space group's standard setting. Each crystal was relaxed beforehand in r²SCAN+rVV10 in VASP. The learned potential PET-MAD ranked its faces and endings, and with D3 chose the arrangement, and but for magnetic metals and some other magnets set the film's thinning and inner displacements and each slab's far face, which DFT holds as they are. r²SCAN+rVV10 in our DFT code (PAW, 480 eV, dipole correction) relaxed up to 6 Å on each side of the interface, and the same atoms of each slab alone, for up to three pairs of endings. The values are those of the pair with the highest work of separation less the cost of its two cuts, which is the potential's less what the bare slabs gain in DFT. Band edges are those of the unstrained bulk crystals in HSE06, plus any spin–orbit shift from r²SCAN in VASP, lined up by the atoms' potentials in each slab's middle, and followed to the interface along any field there.", "check_against_measurements": {"summary": "The valence offsets were compared with published measurements on 103 pairs, whatever face was measured, and the conduction offsets on 40, many of them derived from measured gaps. They were 0.91 and 0.93 eV off (root mean square). Half of the valence offsets were within 0.38 eV, but 19 missed by over 1 eV, and the worst by 3.9 eV. Sorted afterwards, those with a face that is said to be made neutral by a partly filled plane, or with a warning of a field, did no better than predicting no change, and those with a gap of over 6 eV were about 1.2 eV off. The work and the dipole are unchecked. About a fifth of the library was added after this comparison: most of its magnets, ordered alloys and semimetals, every crystal of over 24 atoms, and those with Pr, Nd or a noble gas.", "properties": {"valence offset": {"bar": "missed, with a mean error in a change of 0.92 eV, against a bar of 0.35 and 1.76 for predicting no change", "least_change_taken_as_resolved": "0.95 eV"}, "conduction offset": {"bar": "missed, with a mean error in a change of 0.70 eV, against a bar of 0.35 and 1.42 for predicting no change", "least_change_taken_as_resolved": "0.95 eV"}}}, "known_limit": "Our DFT code often warns that a k-mesh, which is shifted off Γ, lacks the crystal's symmetry. For 107 bulk crystals with that warning, the HSE06 gaps were within 0.1 eV of VASP's. Its effect on the slabs is untested.", "warnings": ["Nothing tests how far the two crystals would react in time, or whether this interface could be grown. Other faces, endings or oxygen contents can give very different values."], "substrate": {"formula": "ScN", "space_group": "Fm-3m", "lattice_lengths_A": [4.503, 4.503, 4.503], "face": "(100)", "cells_in_the_ending": 1, "outer_planes_before_relaxing": "ScN, ScN at 2.3 Å", "on_the_relaxed_bare_face": "each element's outermost atom lies at a depth of 0.0 Å for N and 0.0 Å for Sc", "hse06_gap_eV": 0.92, "r2scan_rvv10_gap_without_spin_orbit_coupling_eV": 0.32, "spin_orbit_coupling_included": false, "bare_ionisation_energy_eV": 4.23, "bare_electron_affinity_eV": 3.3}, "film": {"formula": "Xe", "space_group": "Fm-3m", "lattice_lengths_A": [6.121, 6.121, 6.121], "face": "(100)", "cells_in_the_ending": 1, "outer_planes_before_relaxing": "Xe, Xe at 3.1 Å", "note": "The lattice lengths are the unstrained crystal's, and the bare levels the strained film's.", "hse06_gap_eV": 6.97, "r2scan_rvv10_gap_without_spin_orbit_coupling_eV": 6.83, "spin_orbit_coupling_included": true, "bare_ionisation_energy_eV": 7.96, "bare_electron_affinity_eV": 0.99}, "fit": "1 cell of Xe(100) on 2 of ScN(100), with [01-1] along [001], in 20.3 Å² and 46 atoms; the film is strained by +4.0% and +4.0% in the plane and −4.8% along its normal", "values": {"valence_offset_eV": -4.25, "conduction_offset_eV": 1.8, "work_of_separation_J_per_m2": 0.2, "shortest_distance_across_A": 3.43, "interface_dipole_eV": -0.51, "alignment": "straddling (type I), with the lower conduction edge in ScN and the higher valence edge in ScN"}, "standard_errors": {}, "definitions": {"valence_offset_eV": "The film's valence edge less the substrate's.", "conduction_offset_eV": "The film's conduction edge less the substrate's.", "work_of_separation_J_per_m2": "The energy to part the interface into two relaxed slabs, with the film still strained.", "shortest_distance_across_A": "The shortest distance between an atom of the substrate and one of the film.", "interface_dipole_eV": "How far joining raises the film's levels against the substrate's, from where a common vacuum level puts them."}, "search": ["the learned potential PET-MAD, with D3's dispersion, relaxed 32 placings, and has a work of separation of 0.19 J/m² for this one", "ScN ends, before relaxing and in one cell of its face, in ScN, ScN at 2.3 Å"], "other_endings": [], "bonding": "shortest distance across 3.43 Å (Xe–Sc, the film's atom first); contacts within 1.17 times their covalent radii and 0.7 Å of both atoms' shortest: Xe–Sc 4.9 per nm² at 3.43 Å", "structure": {"cell_A": [[3.184, 3.184, 0.0], [-3.184, 3.184, 0.0], [0.0, 0.0, 51.84]], "symbols": "Sc N Sc N Sc N Sc N Sc N Sc N Sc N Sc N Sc N Sc N Sc N Sc N Sc N Sc N Sc N Sc N Sc N Sc N Sc N Sc N Xe Xe Xe Xe Xe Xe", "substrate_atoms": 40, "positions_from_the_learned_potential_A": [[-1.59, 4.78, 6.82], [0.0, 6.37, 6.8], [-3.18, 3.18, 9.0], [1.59, 1.59, 8.98], [1.59, 1.59, 11.22], [0.0, 0.0, 11.22], [0.0, 0.0, 13.47], [1.59, 1.59, 13.47], [1.59, 1.59, 15.72], [0.0, 0.0, 15.72], [0.0, 6.37, 17.97], [-1.59, 4.78, 17.97], [1.59, 1.59, 20.22], [-3.18, 3.18, 20.22], [-3.18, 3.18, 22.44], [1.59, 1.59, 22.44], [1.59, 1.59, 24.67], [3.18, 3.18, 24.68], [0.0, 6.37, 26.84], [1.59, 1.59, 26.85], [1.59, 4.78, 6.82], [0.0, 3.18, 6.8], [0.0, 3.18, 9.0], [1.59, 4.78, 8.98], [-1.59, 1.59, 11.22], [-0.0, 3.18, 11.22], [0.0, 3.18, 13.47], [1.59, 4.78, 13.47], [1.59, 4.78, 15.72], [0.0, 3.18, 15.72], [0.0, 3.18, 17.97], [1.59, 4.78, 17.97], [1.59, 4.78, 20.22], [0.0, 3.18, 20.22], [-0.0, 3.18, 22.43], [-1.59, 1.59, 22.44], [-1.59, 1.59, 24.67], [-0.0, 3.18, 24.68], [-0.0, 3.18, 26.82], [1.59, 4.78, 26.85], [-0.11, 3.17, 45.04], [3.06, 3.2, 41.96], [-0.11, 3.18, 38.96], [3.08, 3.18, 36.05], [-0.13, 3.18, 33.07], [3.07, 3.2, 30.22]], "relaxed_positions_A": [[-1.59, 4.78, 6.82], [0.0, 6.37, 6.8], [-3.18, 3.18, 9.0], [1.59, 1.59, 8.98], [1.59, 1.59, 11.22], [0.0, 0.0, 11.22], [0.0, 0.0, 13.47], [1.59, 1.59, 13.47], [1.59, 1.59, 15.72], [0.0, 0.0, 15.72], [0.0, 6.37, 17.97], [-1.59, 4.78, 17.97], [1.59, 1.59, 20.22], [-3.18, 3.18, 20.22], [-3.18, 3.18, 22.46], [1.59, 1.59, 22.46], [1.59, 1.59, 24.7], [3.18, 3.18, 24.71], [-0.0, 6.37, 26.89], [1.59, 1.59, 26.89], [1.59, 4.78, 6.82], [0.0, 3.18, 6.8], [0.0, 3.18, 9.0], [1.59, 4.78, 8.98], [-1.59, 1.59, 11.22], [0.0, 3.18, 11.22], [0.0, 3.18, 13.47], [1.59, 4.78, 13.47], [1.59, 4.78, 15.72], [0.0, 3.18, 15.72], [0.0, 3.18, 17.97], [1.59, 4.78, 17.97], [1.59, 4.78, 20.22], [0.0, 3.18, 20.22], [-0.0, 3.18, 22.46], [-1.59, 1.59, 22.46], [-1.59, 1.59, 24.7], [-0.0, 3.18, 24.71], [-0.0, 3.18, 26.88], [1.59, 4.78, 26.89], [-0.11, 3.17, 45.05], [3.05, 3.21, 41.96], [-0.11, 3.19, 38.96], [3.07, 3.19, 36.05], [-0.11, 3.18, 33.16], [3.09, 3.18, 30.32]], "largest_force_eV_per_A": 0.017}, "run_times": ["structure search with the learned potential PET-MAD and D3 (46 atoms): 75 s on 16 vCPUs (Intel Xeon).", "r²SCAN+rVV10 potentials and edges of a bulk crystal in our DFT code, 2 runs (1 to 2 atoms): 3 to 4 s each on 16 vCPUs (AMD EPYC).", "HSE06 band edges of a bulk crystal in our DFT code, 2 runs (1 to 2 atoms): 4 to 6 s each on 16 vCPUs (AMD EPYC).", "r²SCAN+rVV10 relaxation of a slab in our DFT code, 3 runs (6 to 46 atoms): 12 to 270 s each on 16 vCPUs (AMD EPYC).", "r²SCAN+rVV10 single point of a slab in our DFT code, 3 runs (6 to 46 atoms): 7 to 42 s each on 16 vCPUs (AMD EPYC)."]}